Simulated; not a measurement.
{"material": "P-42₁m BaSe₃(100) on P6₃/mmc WSe₂(0001)", "family": "junctions of semiconductors and insulators", "design": {"substrate": "WSe2", "film": "BaSe3", "fit": 1}, "method": "One abrupt interface between two stoichiometric slabs in vacuum, at 0 K, with the film strained to the substrate. Indices are on the axes of each space group's standard setting. Each crystal was relaxed beforehand in r²SCAN+rVV10 in VASP. The learned potential PET-MAD ranked its faces and endings, and with D3 chose the arrangement, and but for magnetic metals and some other magnets set the film's thinning and inner displacements and each slab's far face, which DFT holds as they are. r²SCAN+rVV10 in our DFT code (PAW, 480 eV, dipole correction) relaxed up to 6 Å on each side of the interface, and the same atoms of each slab alone, for up to three pairs of endings. The values are those of the pair with the highest work of separation less the cost of its two cuts, which is the potential's less what the bare slabs gain in DFT. Band edges are those of the unstrained bulk crystals in HSE06, plus any spin–orbit shift from r²SCAN in VASP, lined up by the atoms' potentials in each slab's middle, and followed to the interface along any field there.", "check_against_measurements": {"summary": "The valence offsets were compared with published measurements on 103 pairs, whatever face was measured, and the conduction offsets on 40, many of them derived from measured gaps. They were 0.91 and 0.93 eV off (root mean square). Half of the valence offsets were within 0.38 eV, but 19 missed by over 1 eV, and the worst by 3.9 eV. Sorted afterwards, those with a face that is said to be made neutral by a partly filled plane, or with a warning of a field, did no better than predicting no change, and those with a gap of over 6 eV were about 1.2 eV off. The work and the dipole are unchecked. About a fifth of the library was added after this comparison: most of its magnets, ordered alloys and semimetals, every crystal of over 24 atoms, and those with Pr, Nd or a noble gas.", "properties": {"valence offset": {"bar": "missed, with a mean error in a change of 0.92 eV, against a bar of 0.35 and 1.76 for predicting no change", "least_change_taken_as_resolved": "0.95 eV"}, "conduction offset": {"bar": "missed, with a mean error in a change of 0.70 eV, against a bar of 0.35 and 1.42 for predicting no change", "least_change_taken_as_resolved": "0.95 eV"}}}, "warnings": ["Nothing tests how far the two crystals would react in time, or whether this interface could be grown. Other faces, endings or oxygen contents can give very different values."], "caution": "Some of these results are doubtful; see the notes after them.", "substrate": {"formula": "WSe2", "space_group": "P6_3/mmc", "lattice_lengths_A": [3.299, 3.299, 13.083], "face": "(0001)", "cells_in_the_ending": 1, "outer_planes_before_relaxing": "Se, W at 1.7 Å", "on_the_relaxed_bare_face": "each element's outermost atom lies at a depth of 0.0 Å for Se and 1.7 Å for W", "hse06_gap_eV": 1.42, "r2scan_rvv10_gap_without_spin_orbit_coupling_eV": 1.12, "spin_orbit_coupling_included": true, "bare_ionisation_energy_eV": 5.12, "bare_electron_affinity_eV": 3.7}, "film": {"formula": "BaSe3", "space_group": "P-42_1m", "lattice_lengths_A": [7.308, 7.308, 4.229], "face": "(100)", "cells_in_the_ending": 1, "outer_planes_before_relaxing": "Se, BaSe at 1.4 Å, Se at 2.8 Å", "on_the_relaxed_bare_face": "each element's outermost atom lies at a depth of 0.0 Å for Se and 1.7 Å for Ba", "note": "The lattice lengths are the unstrained crystal's, and the bare levels the strained film's.", "hse06_gap_eV": 1.86, "r2scan_rvv10_gap_without_spin_orbit_coupling_eV": 1.33, "spin_orbit_coupling_included": true, "bare_ionisation_energy_eV": 5.91, "bare_electron_affinity_eV": 4.06}, "fit": "2 cells of BaSe₃(100) on 7 of WSe₂(0001), with [011] along [5-4-10], in 66.0 Å² and 140 atoms; the film is strained by +3.5% and +3.2% in the plane and −2.9% along its normal", "values": {"valence_offset_eV": -0.69, "conduction_offset_eV": -0.25, "work_of_separation_J_per_m2": 0.27, "shortest_distance_across_A": 3.1, "interface_dipole_eV": 0.11, "alignment": "staggered (type II), with the lower conduction edge in BaSe₃ and the higher valence edge in WSe₂"}, "standard_errors": {}, "definitions": {"valence_offset_eV": "The film's valence edge less the substrate's.", "conduction_offset_eV": "The film's conduction edge less the substrate's.", "work_of_separation_J_per_m2": "The energy to part the interface into two relaxed slabs, with the film still strained.", "shortest_distance_across_A": "The shortest distance between an atom of the substrate and one of the film.", "interface_dipole_eV": "How far joining raises the film's levels against the substrate's, from where a common vacuum level puts them."}, "search": ["the learned potential PET-MAD, with D3's dispersion, relaxed 32 placings, and has a work of separation of 0.30 J/m² for this one", "WSe₂ ends, before relaxing and in one cell of its face, in Se, W at 1.7 Å", "BaSe₃ ends, before relaxing and in one cell of its face, in Se, BaSe at 1.4 Å, Se at 2.8 Å"], "other_endings": [], "bonding": "shortest distance across 3.10 Å (Se–Se, the film's atom first); contacts within 1.17 times their covalent radii and 0.7 Å of both atoms' shortest: none", "structure": {"cell_A": [[-1.65, 8.572, 0.0], [-6.599, -5.715, 0.0], [0.0, 0.0, 64.0]], "symbols": "Se W Se Se W Se Se W Se Se W Se Se W Se Se W Se Se W Se Se W Se Se W Se Se W Se Se W Se Se W Se Se W Se Se W Se Se W Se Se W Se Se W Se Se W Se Se W Se Se W Se Se W Se Se W Se Se W Se Se W Se Se W Se Se W Se Se W Se Se W Se Se Ba Se Se Se Ba Se Se Se Ba Se Se Se Ba Se Se Se Ba Se Se Se Ba Se Se Se Ba Se Se Se Ba Se Se Se Ba Se Se Se Ba Se Se Se Ba Se Se Se Ba Se Se Se Ba Se Se Se Ba Se Se", "substrate_atoms": 84, "positions_from_the_learned_potential_A": [[-3.29, -1.91, 7.06], [-4.95, -0.96, 8.72], [-3.3, -1.91, 10.38], [-4.95, -0.95, 13.7], [-3.3, -1.9, 15.36], [-4.95, -0.95, 17.03], [-3.3, -1.9, 20.24], [-4.95, -0.95, 21.9], [-3.3, -1.9, 23.57], [-3.29, -0.0, 26.77], [-1.65, -0.95, 28.43], [-3.31, -0.01, 30.08], [-4.94, 0.95, 7.06], [-6.59, 1.9, 8.72], [-4.95, 0.95, 10.38], [-6.6, 1.9, 13.7], [-4.95, 0.95, 15.36], [-6.6, 1.9, 17.03], [-4.95, 0.95, 20.24], [-6.6, 1.9, 21.9], [-4.95, 0.95, 23.57], [-4.94, 2.86, 26.77], [-3.29, 1.9, 28.43], [-4.93, 2.86, 30.08], [-1.64, 0.95, 7.06], [-3.3, 1.9, 8.72], [-1.65, 0.95, 10.38], [-3.3, 1.9, 13.7], [-1.65, 0.95, 15.36], [-3.3, 1.9, 17.03], [-1.65, 0.95, 20.24], [-3.3, 1.9, 21.9], [-1.65, 0.95, 23.57], [-1.64, 2.86, 26.77], [-6.59, -3.81, 28.44], [-1.64, 2.86, 30.1], [-3.29, 3.8, 7.06], [-4.95, 4.76, 8.72], [-3.3, 3.8, 10.38], [-4.95, 4.76, 13.7], [-3.3, 3.81, 15.36], [-4.95, 4.76, 17.03], [-3.3, 3.81, 20.24], [-4.95, 4.76, 21.9], [-3.3, 3.81, 23.57], [-3.29, 5.72, 26.77], [-1.64, 4.76, 28.43], [-3.29, 5.72, 30.11], [-6.59, 3.8, 7.06], [-6.59, -3.82, 8.72], [-6.59, 3.8, 10.38], [-6.6, -3.81, 13.7], [-6.6, 3.81, 15.36], [-6.6, -3.81, 17.03], [-6.6, 3.81, 20.24], [-6.6, -3.81, 21.9], [-6.6, 3.81, 23.57], [-4.94, -2.87, 26.77], [-4.94, 4.77, 28.43], [-4.94, -2.86, 30.1], [-6.59, -1.91, 7.06], [-1.65, 4.76, 8.72], [-6.59, -1.91, 10.38], [-1.65, 4.76, 13.7], [-6.6, -1.9, 15.36], [-1.65, 4.76, 17.03], [-6.6, -1.9, 20.24], [-1.65, 4.76, 21.9], [-6.6, -1.9, 23.57], [-6.59, 0.0, 26.77], [-4.95, -0.96, 28.42], [-6.59, 0.0, 30.1], [-1.64, 6.66, 7.06], [-1.65, -0.96, 8.72], [-1.65, 6.66, 10.38], [-1.65, -0.95, 13.7], [-1.65, 6.67, 15.36], [-1.65, -0.95, 17.03], [-1.65, 6.67, 20.24], [-1.65, -0.95, 21.9], [-1.65, 6.67, 23.57], [-8.24, 2.86, 26.78], [-6.59, 1.9, 28.43], [-8.24, 2.85, 30.09], [-2.94, -2.48, 56.94], [-5.58, -3.56, 55.27], [-3.68, -0.62, 55.69], [-1.96, 0.47, 54.37], [-4.67, 5.6, 53.26], [-4.37, -0.04, 52.01], [-3.92, 3.77, 51.9], [-1.53, 1.38, 50.6], [-2.94, -2.14, 49.78], [-5.67, -3.66, 48.42], [-3.71, -0.35, 48.42], [-1.99, 0.58, 47.06], [-4.7, 5.52, 46.23], [-4.43, -0.09, 44.87], [-3.93, 3.73, 44.87], [-1.53, 1.38, 43.51], [-2.94, -2.14, 42.69], [-5.67, -3.66, 41.32], [-3.71, -0.35, 41.32], [-1.99, 0.58, 39.96], [-4.7, 5.52, 39.14], [-4.42, -0.17, 37.74], [-3.95, 3.7, 37.83], [-1.54, 1.32, 36.46], [-2.89, -2.12, 35.43], [-5.68, -3.77, 34.45], [-3.59, -0.23, 34.11], [-1.82, 0.82, 32.94], [-7.06, -1.05, 56.94], [-3.11, 3.58, 55.27], [-7.8, 0.81, 55.69], [-6.09, 1.9, 54.37], [-7.14, -1.55, 53.26], [-1.89, 7.11, 52.01], [-6.39, -3.37, 51.9], [-5.65, 2.8, 50.6], [-7.06, -0.71, 49.78], [-3.2, 3.48, 48.42], [-7.83, 1.08, 48.42], [-6.11, 2.01, 47.06], [-7.17, -1.62, 46.23], [-1.96, 7.05, 44.87], [-6.4, -3.41, 44.87], [-5.65, 2.8, 43.51], [-7.06, -0.71, 42.69], [-3.2, 3.48, 41.32], [-7.83, 1.08, 41.32], [-6.11, 2.01, 39.96], [-7.17, -1.62, 39.14], [-1.95, 6.98, 37.75], [-6.42, -3.45, 37.83], [-5.66, 2.74, 36.45], [-7.01, -0.71, 35.45], [-3.21, 3.4, 34.43], [-7.73, 1.19, 34.16], [-5.99, 2.2, 32.91]], "relaxed_positions_A": [[-3.29, -1.91, 7.06], [-4.95, -0.96, 8.72], [-3.3, -1.91, 10.38], [-4.95, -0.95, 13.7], [-3.3, -1.9, 15.36], [-4.95, -0.95, 17.03], [-3.3, -1.9, 20.24], [-4.95, -0.95, 21.9], [-3.3, -1.9, 23.57], [-3.29, -0.0, 26.8], [-1.65, -0.95, 28.48], [-3.31, -0.01, 30.13], [-4.94, 0.95, 7.06], [-6.59, 1.9, 8.72], [-4.95, 0.95, 10.38], [-6.6, 1.9, 13.7], [-4.95, 0.95, 15.36], [-6.6, 1.9, 17.03], [-4.95, 0.95, 20.24], [-6.6, 1.9, 21.9], [-4.95, 0.95, 23.57], [-4.94, 2.86, 26.81], [-3.29, 1.89, 28.47], [-4.93, 2.86, 30.12], [-1.64, 0.95, 7.06], [-3.3, 1.9, 8.72], [-1.65, 0.95, 10.38], [-3.3, 1.9, 13.7], [-1.65, 0.95, 15.36], [-3.3, 1.9, 17.03], [-1.65, 0.95, 20.24], [-3.3, 1.9, 21.9], [-1.65, 0.95, 23.57], [-1.64, 2.85, 26.81], [-6.59, -3.82, 28.48], [-1.64, 2.86, 30.14], [-3.29, 3.8, 7.06], [-4.95, 4.76, 8.72], [-3.3, 3.8, 10.38], [-4.95, 4.76, 13.7], [-3.3, 3.81, 15.36], [-4.95, 4.76, 17.03], [-3.3, 3.81, 20.24], [-4.95, 4.76, 21.9], [-3.3, 3.81, 23.57], [-3.29, 5.72, 26.81], [-1.64, 4.76, 28.47], [-3.29, 5.72, 30.14], [-6.59, 3.8, 7.06], [-6.59, -3.82, 8.72], [-6.59, 3.8, 10.38], [-6.6, -3.81, 13.7], [-6.6, 3.81, 15.36], [-6.6, -3.81, 17.03], [-6.6, 3.81, 20.24], [-6.6, -3.81, 21.9], [-6.6, 3.81, 23.57], [-4.95, -2.87, 26.81], [-4.94, 4.77, 28.47], [-4.94, -2.86, 30.14], [-6.59, -1.91, 7.06], [-1.65, 4.76, 8.72], [-6.59, -1.91, 10.38], [-1.65, 4.76, 13.7], [-6.6, -1.9, 15.36], [-1.65, 4.76, 17.03], [-6.6, -1.9, 20.24], [-1.65, 4.76, 21.9], [-6.6, -1.9, 23.57], [-6.6, 0.0, 26.8], [-4.95, -0.96, 28.46], [-6.59, -0.0, 30.14], [-1.64, 6.66, 7.06], [-1.65, -0.96, 8.72], [-1.65, 6.66, 10.38], [-1.65, -0.95, 13.7], [-1.65, 6.67, 15.36], [-1.65, -0.95, 17.03], [-1.65, 6.67, 20.24], [-1.65, -0.95, 21.9], [-1.65, 6.67, 23.57], [-8.24, 2.85, 26.81], [-6.59, 1.9, 28.47], [-8.24, 2.85, 30.14], [-2.94, -2.49, 56.96], [-5.59, -3.57, 55.28], [-3.68, -0.63, 55.71], [-1.97, 0.46, 54.39], [-4.68, 5.59, 53.28], [-4.38, -0.05, 52.03], [-3.93, 3.76, 51.92], [-1.53, 1.37, 50.62], [-2.94, -2.15, 49.8], [-5.68, -3.67, 48.44], [-3.71, -0.36, 48.44], [-1.99, 0.57, 47.08], [-4.71, 5.51, 46.25], [-4.44, -0.1, 44.89], [-3.94, 3.72, 44.89], [-1.53, 1.37, 43.53], [-2.94, -2.15, 42.71], [-5.68, -3.67, 41.34], [-3.71, -0.36, 41.34], [-1.99, 0.57, 39.98], [-4.71, 5.51, 39.16], [-4.41, -0.17, 37.74], [-3.92, 3.7, 37.85], [-1.52, 1.33, 36.49], [-2.9, -2.11, 35.45], [-5.68, -3.75, 34.46], [-3.62, -0.21, 34.14], [-1.82, 0.8, 32.98], [-7.07, -1.06, 56.96], [-3.12, 3.57, 55.28], [-7.81, 0.8, 55.71], [-6.1, 1.89, 54.39], [-7.15, -1.56, 53.28], [-1.9, 7.1, 52.03], [-6.4, -3.38, 51.92], [-5.66, 2.79, 50.62], [-7.07, -0.72, 49.8], [-3.21, 3.47, 48.44], [-7.84, 1.07, 48.44], [-6.12, 2.0, 47.08], [-7.18, -1.63, 46.25], [-1.97, 7.04, 44.89], [-6.41, -3.42, 44.89], [-5.66, 2.79, 43.53], [-7.07, -0.72, 42.71], [-3.21, 3.47, 41.34], [-7.84, 1.07, 41.34], [-6.12, 2.0, 39.98], [-7.18, -1.63, 39.16], [-1.93, 6.97, 37.74], [-6.4, -3.45, 37.86], [-5.64, 2.75, 36.48], [-7.02, -0.7, 35.47], [-3.21, 3.4, 34.44], [-7.77, 1.19, 34.19], [-6.01, 2.17, 32.94]], "largest_force_eV_per_A": 0.018}, "notes_on_the_results": {"warnings": ["The joined cell has rearranged, moving an atom of Se in WSe₂ by 1.9 Å, and another search could end elsewhere.", "Alone, the slab of WSe₂ has rearranged, moving an atom of W by 1.9 Å, much as in the joined cell. Its bare levels are that slab's, and the work is measured against it."]}, "run_times": ["structure search with the learned potential PET-MAD and D3 (140 atoms): 136 s on 16 vCPUs (Intel Xeon).", "r²SCAN+rVV10 potentials and edges of a bulk crystal in our DFT code, 2 runs (6 to 8 atoms): 6 s each on 16 vCPUs (AMD EPYC).", "HSE06 band edges of a bulk crystal in our DFT code, 2 runs (6 to 8 atoms): 15 to 23 s each on 16 vCPUs (AMD EPYC).", "r²SCAN+rVV10 relaxation of a slab in our DFT code, 3 runs (56 to 140 atoms): 39 to 331 s each on 16 vCPUs (AMD EPYC, Intel Xeon).", "r²SCAN+rVV10 single point of a slab in our DFT code, 3 runs (56 to 140 atoms): 94 to 502 s each on 16 vCPUs (AMD EPYC)."]}